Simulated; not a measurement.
{"material": "P-3m1 Sb₂Te(0001) on P6₃/mmc CuAlO₂(10-10)", "family": "metals on semiconductors and insulators", "design": {"substrate": "CuAlO2 P6_3/mmc", "film": "Sb2Te", "fit": 1}, "method": "One abrupt interface between two stoichiometric slabs in vacuum, at 0 K, with the film strained to the substrate. Indices are on the axes of each space group's standard setting. Each crystal was relaxed beforehand in r²SCAN+rVV10 in VASP. The learned potential PET-MAD ranked its faces and endings, and with D3 chose the arrangement, and but for magnetic metals and some other magnets set the film's thinning and inner displacements and each slab's far face, which DFT holds as they are. r²SCAN+rVV10 in our DFT code (PAW, 480 eV, dipole correction) relaxed up to 6 Å on each side of the interface, and the same atoms of each slab alone, for up to three pairs of endings. The values are those of the pair with the highest work of separation less the cost of its two cuts, which is the potential's less what the bare slabs gain in DFT. Band edges are those of the unstrained bulk crystals in HSE06, plus any spin–orbit shift from r²SCAN in VASP, lined up by the atoms' potentials in each slab's middle, and followed to the interface along any field there.", "check_against_measurements": {"summary": "The barriers were compared with published measurements on 249 pairs, whatever face was measured and with a pair's two barriers related by its measured gap, and were 0.45 eV off for electrons and 0.53 for holes (root mean square), with the largest misses on wide gaps. Their differences between two substrates under one metal beat predicting none, though for electrons only narrowly without the gaps of over 5 eV, but those between two metals on one substrate didn't: they were 0.44 eV off against 0.38, though 70% of those measured at 0.2 eV or more had the right sign. The works were compared with those of 62 pairs, mostly from liquid drops on ceramics or glass and then raised by 28% (the median by which the solid metals' calculated surface energies exceed their liquids' measured surface tensions), and were 0.76 J/m² too high on average, most of all on nitrides, SiC and diamond, and their differences were worse than predicting none (1.04 against 0.54 J/m²). The dipole is unchecked. Where two metals' barriers were calculated to differ by 0.65 eV or more, the measured difference was typically a third of that, so a ranking of metals is the calculation's, and may not hold in real contacts. The 25 electron barriers that were calculated at 0.6 eV or less, with 1.5 eV or more for holes, were 0.5 eV too low on average. About a fifth of the library was added after this comparison: most of its magnets, ordered alloys and semimetals, every crystal of over 24 atoms, and those with Pr, Nd or a noble gas. Eleven electron barriers with those metals, seven of them Cr's, were then 0.77 eV off, or 0.43 without Cr on BN, which was 2.2 eV too low. Three more were stopped unfinished.", "properties": {"electron barrier": {"bar": "missed, with an error in a change of substrate of 0.63 eV, against a bar of 0.40 and 1.31 for predicting no change", "least_change_taken_as_resolved": "0.65 eV"}, "hole barrier": {"bar": "missed, with an error in a change of substrate of 0.80 eV, against a bar of 0.40 and 1.71 for predicting no change", "least_change_taken_as_resolved": "0.8 eV"}}, "failed": {"a barrier's change between two metals on one substrate": "an error of 0.44 eV, against a bar of 0.40 and 0.38 for predicting no change", "work of separation": "an error in a change of 1.04 J/m², against a bar of 0.45 and 0.54 for predicting no change"}}, "known_limit": "Against measurements of liquid metals on crystals with a gap, this method's works of separation did worse than predicting no change. They are those of ideal, clean faces, and can be many times the measured ones, above all on diamond, SiC and nitrides.", "warnings": ["Nothing tests how far the two crystals would react in time, or whether this interface could be grown. Other faces, endings or oxygen contents can give very different values."], "caution": "Some of these results are doubtful; see the notes after them.", "substrate": {"formula": "CuAlO2", "space_group": "P6_3/mmc", "lattice_lengths_A": [2.834, 2.834, 11.297], "face": "(10-10)", "cells_in_the_ending": 1, "outer_planes_before_relaxing": "CuO₂, Al₂ at 0.8 Å, CuO₂ at 1.6 Å, CuO₂ at 2.5 Å", "on_the_relaxed_bare_face": "each element's outermost atom lies at a depth of 0.0 Å for Cu, 0.0 Å for O and 0.8 Å for Al", "hse06_gap_eV": 3.5, "r2scan_rvv10_gap_without_spin_orbit_coupling_eV": 2.26, "spin_orbit_coupling_included": true, "bare_ionisation_energy_eV": 6.17, "bare_electron_affinity_eV": 2.67}, "film": {"formula": "Sb2Te", "space_group": "P-3m1", "lattice_lengths_A": [4.316, 4.316, 17.768], "face": "(0001)", "cells_in_the_ending": 1, "outer_planes_before_relaxing": "Sb, Sb at 1.5 Å", "on_the_relaxed_bare_face": "each element's outermost atom lies at a depth of 0.0 Å for Sb and 8.0 Å for Te", "note": "The lattice lengths are the unstrained crystal's, and the bare levels the strained film's.", "bare_work_function_eV": 4.37}, "fit": "6 cells of Sb₂Te(0001) on 3 of CuAlO₂(10-10), with [11-20] along [1-210], in 96.0 Å² and 246 atoms; the film is strained by +3.0% and −3.7% in the plane and +0.9% along its normal", "values": {"electron_barrier_eV": 1.68, "hole_barrier_eV": 1.83, "work_of_separation_J_per_m2": 0.45, "shortest_distance_across_A": 2.66, "interface_dipole_eV": 0.02}, "standard_errors": {}, "definitions": {"electron_barrier_eV": "The substrate's conduction edge less the Fermi level.", "hole_barrier_eV": "The Fermi level less the substrate's valence edge.", "work_of_separation_J_per_m2": "The energy to part the interface into two relaxed slabs, with the film still strained.", "shortest_distance_across_A": "The shortest distance between an atom of the substrate and one of the film.", "interface_dipole_eV": "How far joining raises the film's levels against the substrate's, from where a common vacuum level puts them."}, "search": ["the learned potential PET-MAD, with D3's dispersion, relaxed 32 placings of 2 pairs of endings, and has a work of separation of 0.47 J/m² for this one", "CuAlO₂ ends, before relaxing and in one cell of its face, in CuO₂, Al₂ at 0.8 Å, CuO₂ at 1.6 Å, CuO₂ at 2.5 Å", "Sb₂Te ends, before relaxing and in one cell of its face, in Sb, Sb at 1.5 Å"], "other_endings": ["in the same DFT with Sb₂Te ending in Te, Sb at 1.7 Å, which ranks 0.05 J/m² behind: electron barrier 1.83 eV, hole barrier 1.68 eV, dipole −0.02 eV and work of separation 0.39 J/m², with a bare work function of 4.47 eV for Sb₂Te and Te–Cu nearest across (its joined cell's furthest atom, of Al, moved 0.21 Å)"], "bonding": "shortest distance across 2.66 Å (Sb–Cu, the film's atom first); contacts within 1.17 times their covalent radii and 0.7 Å of both atoms' shortest: Sb–Cu 3.1 per nm² at 2.66–2.88 Å", "structure": {"cell_A": [[-8.501, 0.0, 0.0], [-2.834, -11.297, 0.0], [0.0, 0.0, 50.4]], "symbols": "Cu O O Al Al Cu O O Cu O O Al Al Cu O O Cu O O Al Al Cu O O Cu O O Al Al Cu O O Cu O O Al Al Cu O O Cu O O Al Al Cu O O Cu O O Al Al Cu O O Cu O O Al Al Cu O O Cu O O Al Al Cu O O Cu O O Al Al Cu O O Cu O O Al Al Cu O O Cu O O Al Al Cu O O Cu O O Al Al Cu O O Cu O O Al Al Cu O O Cu O O Al Al Cu O O Cu O O Al Al Cu O O Cu O O Al Al Cu O O Cu O O Al Al Cu O O Cu O O Al Al Cu O O Cu O O Al Al Cu O O Cu O O Al Al Cu O O Cu O O Al Al Cu O O Cu O O Al Al Cu O O Cu O O Al Al Cu O O Te Sb Te Sb Te Sb Sb Sb Sb Te Sb Te Sb Te Sb Sb Sb Sb Te Sb Te Sb Te Sb Sb Sb Sb Te Sb Te Sb Te Sb Sb Sb Sb Te Sb Te Sb Te Sb Sb Sb Sb Te Sb Te Sb Te Sb Sb Sb Sb", "substrate_atoms": 192, "positions_from_the_learned_potential_A": [[-8.5, -8.48, 6.93], [-8.5, -10.34, 6.95], [-8.5, -6.62, 6.96], [-7.08, -11.09, 7.77], [-7.09, -5.86, 7.77], [-5.67, -2.83, 8.58], [-5.67, -0.95, 8.48], [-5.67, -4.7, 8.48], [-7.08, -8.48, 9.46], [-7.08, -10.33, 9.46], [-7.08, -6.62, 9.46], [-5.67, -0.02, 10.22], [-8.5, -5.63, 10.22], [-7.08, -2.83, 11.02], [-7.08, -0.98, 11.03], [-7.08, -4.67, 11.03], [-8.5, -8.47, 11.86], [-8.5, -10.34, 11.86], [-8.5, -6.61, 11.86], [-4.25, 0.0, 12.68], [-7.08, -5.65, 12.68], [-5.67, -2.82, 13.5], [-5.67, -0.96, 13.5], [-5.67, -4.69, 13.5], [-7.08, -8.47, 14.32], [-7.08, -10.33, 14.32], [-7.08, -6.61, 14.32], [-5.67, 0.0, 15.14], [-8.5, -5.65, 15.14], [-7.08, -2.82, 15.95], [-7.08, -0.96, 15.95], [-7.08, -4.69, 15.95], [-8.5, -8.47, 16.77], [-8.5, -10.33, 16.77], [-8.5, -6.61, 16.77], [-4.25, 0.0, 17.59], [-7.08, -5.65, 17.59], [-5.67, -2.82, 18.41], [-5.67, -0.96, 18.41], [-5.67, -4.69, 18.41], [-7.08, -8.47, 19.23], [-7.08, -10.33, 19.23], [-7.08, -6.61, 19.23], [-5.67, 0.0, 20.04], [-8.5, -5.65, 20.04], [-7.08, -2.82, 20.86], [-7.08, -0.96, 20.87], [-7.08, -4.69, 20.87], [-8.5, -8.47, 21.71], [-8.5, -10.32, 21.7], [-8.5, -6.62, 21.7], [-7.08, -11.28, 22.5], [-7.08, -5.67, 22.5], [-5.67, -2.83, 23.28], [-5.67, -0.97, 23.28], [-5.66, -4.69, 23.29], [-7.09, -8.48, 24.15], [-7.08, -10.35, 24.24], [-7.09, -6.61, 24.23], [-5.66, -0.16, 24.95], [-8.5, -5.47, 24.95], [-7.08, -2.82, 25.8], [-7.08, -0.95, 25.75], [-7.09, -4.7, 25.76], [-5.67, -8.48, 6.93], [-5.67, -10.34, 6.95], [-5.67, -6.62, 6.96], [-4.25, -11.09, 7.77], [-4.25, -5.86, 7.77], [-2.84, -2.83, 8.58], [-2.83, -0.95, 8.48], [-2.84, -4.7, 8.48], [-4.25, -8.48, 9.46], [-4.25, -10.33, 9.46], [-4.25, -6.62, 9.46], [-2.83, -0.02, 10.22], [-5.67, -5.63, 10.22], [-4.25, -2.83, 11.02], [-4.25, -0.98, 11.03], [-4.25, -4.67, 11.03], [-5.67, -8.47, 11.86], [-5.67, -10.34, 11.86], [-5.67, -6.61, 11.86], [-1.42, 0.0, 12.68], [-4.25, -5.65, 12.68], [-2.83, -2.82, 13.5], [-2.83, -0.96, 13.5], [-2.83, -4.69, 13.5], [-4.25, -8.47, 14.32], [-4.25, -10.33, 14.32], [-4.25, -6.61, 14.32], [-2.83, 0.0, 15.14], [-5.67, -5.65, 15.14], [-4.25, -2.82, 15.95], [-4.25, -0.96, 15.95], [-4.25, -4.69, 15.95], [-5.67, -8.47, 16.77], [-5.67, -10.33, 16.77], [-5.67, -6.61, 16.77], [-1.42, 0.0, 17.59], [-4.25, -5.65, 17.59], [-2.83, -2.82, 18.41], [-2.83, -0.96, 18.41], [-2.83, -4.69, 18.41], [-4.25, -8.47, 19.23], [-4.25, -10.33, 19.23], [-4.25, -6.61, 19.23], [-2.83, 0.0, 20.04], [-5.67, -5.65, 20.04], [-4.25, -2.82, 20.86], [-4.25, -0.96, 20.86], [-4.25, -4.69, 20.87], [-5.67, -8.47, 21.71], [-5.67, -10.32, 21.7], [-5.67, -6.62, 21.7], [-4.25, -11.28, 22.5], [-4.25, -5.67, 22.5], [-2.83, -2.82, 23.25], [-2.83, -0.97, 23.27], [-2.84, -4.67, 23.27], [-4.25, -8.47, 24.15], [-4.26, -10.35, 24.24], [-4.24, -6.6, 24.24], [-2.83, -0.19, 24.94], [-5.67, -5.5, 24.96], [-4.24, -2.83, 25.85], [-4.25, -0.97, 25.75], [-4.25, -4.7, 25.77], [-2.83, -8.48, 6.93], [-2.83, -10.34, 6.95], [-2.84, -6.62, 6.96], [-9.92, -11.09, 7.77], [-9.92, -5.86, 7.77], [-8.5, -2.83, 8.58], [-8.5, -0.95, 8.48], [-8.5, -4.7, 8.48], [-9.92, -8.48, 9.46], [-9.92, -10.33, 9.46], [-9.92, -6.62, 9.46], [-8.5, -0.02, 10.22], [-2.83, -5.63, 10.22], [-1.42, -2.83, 11.02], [-1.42, -0.98, 11.03], [-1.42, -4.67, 11.03], [-2.83, -8.47, 11.86], [-2.83, -10.34, 11.86], [-2.83, -6.61, 11.86], [-7.08, 0.0, 12.68], [-9.92, -5.65, 12.68], [-8.5, -2.82, 13.5], [-8.5, -0.96, 13.5], [-8.5, -4.69, 13.5], [-9.92, -8.47, 14.32], [-9.92, -10.33, 14.32], [-9.92, -6.61, 14.32], [-8.5, 0.0, 15.14], [-2.83, -5.65, 15.14], [-1.42, -2.82, 15.95], [-1.42, -0.96, 15.95], [-1.42, -4.69, 15.95], [-2.83, -8.47, 16.77], [-2.83, -10.33, 16.77], [-2.83, -6.61, 16.77], [-7.08, 0.0, 17.59], [-9.92, -5.65, 17.59], [-8.5, -2.82, 18.41], [-8.5, -0.96, 18.41], [-8.5, -4.69, 18.41], [-9.92, -8.47, 19.23], [-9.92, -10.33, 19.23], [-9.92, -6.61, 19.23], [-8.5, 0.0, 20.04], [-2.83, -5.65, 20.04], [-1.41, -2.82, 20.86], [-1.42, -0.96, 20.87], [-1.42, -4.69, 20.86], [-2.83, -8.47, 21.71], [-2.83, -10.32, 21.7], [-2.83, -6.62, 21.7], [-9.92, -11.28, 22.5], [-9.92, -5.66, 22.5], [-8.5, -2.82, 23.27], [-8.5, -0.96, 23.28], [-8.5, -4.68, 23.27], [-9.92, -8.46, 24.14], [-9.91, -10.33, 24.23], [-9.92, -6.59, 24.24], [-8.5, -0.15, 24.96], [-2.83, -5.46, 24.94], [-1.43, -2.81, 25.88], [-1.42, -0.95, 25.77], [-1.42, -4.67, 25.75], [-2.78, -5.43, 43.47], [-9.13, -4.14, 41.8], [-2.74, -2.86, 39.83], [-3.0, -5.33, 37.9], [-9.32, -4.06, 36.2], [-2.79, -2.84, 33.6], [-3.0, -5.34, 32.09], [-9.4, -4.12, 29.84], [-2.94, -2.79, 28.29], [-5.14, -9.19, 43.47], [-2.99, -7.91, 41.8], [-5.1, -6.63, 39.83], [-5.36, -9.1, 37.9], [-3.18, -7.83, 36.2], [-5.15, -6.61, 33.6], [-5.36, -9.1, 32.08], [-3.24, -7.82, 29.73], [-5.37, -6.56, 28.23], [-4.67, -1.66, 43.47], [-2.52, -0.37, 41.8], [-7.46, -10.39, 39.83], [-4.88, -1.57, 37.9], [-2.71, -0.3, 36.2], [-7.52, -10.38, 33.6], [-4.88, -1.56, 32.08], [-2.73, -0.23, 29.68], [-7.69, -10.25, 28.19], [-7.03, -5.43, 43.47], [-4.88, -4.14, 41.8], [-6.99, -2.86, 39.83], [-7.25, -5.33, 37.9], [-5.07, -4.06, 36.2], [-7.04, -2.84, 33.6], [-7.25, -5.33, 32.08], [-5.12, -4.11, 29.8], [-7.24, -2.77, 28.42], [-9.39, -9.19, 43.47], [-7.24, -7.91, 41.8], [-9.35, -6.63, 39.83], [-9.61, -9.1, 37.9], [-7.43, -7.83, 36.2], [-9.4, -6.61, 33.6], [-9.61, -9.09, 32.08], [-7.48, -7.83, 29.78], [-9.55, -6.56, 28.26], [-0.42, -1.66, 43.47], [-6.77, -0.37, 41.8], [-3.21, -10.39, 39.83], [-0.63, -1.57, 37.9], [-6.96, -0.3, 36.2], [-3.27, -10.38, 33.6], [-0.64, -1.56, 32.08], [-6.99, -0.2, 29.76], [-3.39, -10.25, 28.17]], "relaxed_positions_A": [[-8.5, -8.48, 6.93], [-8.5, -10.34, 6.95], [-8.5, -6.62, 6.96], [-7.08, -11.09, 7.77], [-7.09, -5.86, 7.77], [-5.67, -2.83, 8.58], [-5.67, -0.95, 8.48], [-5.67, -4.7, 8.48], [-7.08, -8.48, 9.46], [-7.08, -10.33, 9.46], [-7.08, -6.62, 9.46], [-5.67, -0.02, 10.22], [-8.5, -5.63, 10.22], [-7.08, -2.83, 11.02], [-7.08, -0.98, 11.03], [-7.08, -4.67, 11.03], [-8.5, -8.47, 11.86], [-8.5, -10.34, 11.86], [-8.5, -6.61, 11.86], [-4.25, 0.0, 12.68], [-7.08, -5.65, 12.68], [-5.67, -2.82, 13.5], [-5.67, -0.96, 13.5], [-5.67, -4.69, 13.5], [-7.08, -8.47, 14.32], [-7.08, -10.33, 14.32], [-7.08, -6.61, 14.32], [-5.67, 0.0, 15.14], [-8.5, -5.65, 15.14], [-7.08, -2.82, 15.95], [-7.08, -0.96, 15.95], [-7.08, -4.69, 15.95], [-8.5, -8.47, 16.77], [-8.5, -10.33, 16.77], [-8.5, -6.61, 16.77], [-4.25, 0.0, 17.59], [-7.08, -5.65, 17.59], [-5.67, -2.82, 18.41], [-5.67, -0.96, 18.41], [-5.67, -4.69, 18.41], [-7.08, -8.47, 19.23], [-7.08, -10.33, 19.23], [-7.08, -6.61, 19.23], [-5.67, 0.0, 20.04], [-8.5, -5.65, 20.04], [-7.08, -2.82, 20.86], [-7.08, -0.96, 20.86], [-7.08, -4.69, 20.86], [-8.5, -8.47, 21.69], [-8.5, -10.32, 21.69], [-8.5, -6.62, 21.69], [-7.08, -11.27, 22.5], [-7.08, -5.67, 22.5], [-5.67, -2.82, 23.29], [-5.67, -0.96, 23.27], [-5.67, -4.69, 23.28], [-7.08, -8.48, 24.13], [-7.08, -10.34, 24.22], [-7.09, -6.61, 24.22], [-5.67, -0.16, 24.94], [-8.5, -5.47, 24.94], [-7.08, -2.82, 25.76], [-7.08, -0.93, 25.73], [-7.09, -4.7, 25.74], [-5.67, -8.48, 6.93], [-5.67, -10.34, 6.95], [-5.67, -6.62, 6.96], [-4.25, -11.09, 7.77], [-4.25, -5.86, 7.77], [-2.84, -2.83, 8.58], [-2.83, -0.95, 8.48], [-2.84, -4.7, 8.48], [-4.25, -8.48, 9.46], [-4.25, -10.33, 9.46], [-4.25, -6.62, 9.46], [-2.83, -0.02, 10.22], [-5.67, -5.63, 10.22], [-4.25, -2.83, 11.02], [-4.25, -0.98, 11.03], [-4.25, -4.67, 11.03], [-5.67, -8.47, 11.86], [-5.67, -10.34, 11.86], [-5.67, -6.61, 11.86], [-1.42, 0.0, 12.68], [-4.25, -5.65, 12.68], [-2.83, -2.82, 13.5], [-2.83, -0.96, 13.5], [-2.83, -4.69, 13.5], [-4.25, -8.47, 14.32], [-4.25, -10.33, 14.32], [-4.25, -6.61, 14.32], [-2.83, 0.0, 15.14], [-5.67, -5.65, 15.14], [-4.25, -2.82, 15.95], [-4.25, -0.96, 15.95], [-4.25, -4.69, 15.95], [-5.67, -8.47, 16.77], [-5.67, -10.33, 16.77], [-5.67, -6.61, 16.77], [-1.42, 0.0, 17.59], [-4.25, -5.65, 17.59], [-2.83, -2.82, 18.41], [-2.83, -0.96, 18.41], [-2.83, -4.69, 18.41], [-4.25, -8.47, 19.23], [-4.25, -10.33, 19.23], [-4.25, -6.61, 19.23], [-2.83, 0.0, 20.04], [-5.67, -5.65, 20.04], [-4.25, -2.82, 20.86], [-4.25, -0.96, 20.86], [-4.25, -4.69, 20.86], [-5.67, -8.47, 21.69], [-5.67, -10.32, 21.69], [-5.67, -6.62, 21.69], [-4.25, -11.27, 22.5], [-4.25, -5.67, 22.5], [-2.84, -2.82, 23.24], [-2.83, -0.97, 23.26], [-2.84, -4.67, 23.26], [-4.25, -8.47, 24.13], [-4.26, -10.34, 24.22], [-4.24, -6.6, 24.22], [-2.83, -0.19, 24.93], [-5.67, -5.49, 24.95], [-4.26, -2.83, 25.8], [-4.25, -0.96, 25.74], [-4.25, -4.69, 25.75], [-2.83, -8.48, 6.93], [-2.83, -10.34, 6.95], [-2.84, -6.62, 6.96], [-9.92, -11.09, 7.77], [-9.92, -5.86, 7.77], [-8.5, -2.83, 8.58], [-8.5, -0.95, 8.48], [-8.5, -4.7, 8.48], [-9.92, -8.48, 9.46], [-9.92, -10.33, 9.46], [-9.92, -6.62, 9.46], [-8.5, -0.02, 10.22], [-2.83, -5.63, 10.22], [-1.42, -2.83, 11.02], [-1.42, -0.98, 11.03], [-1.42, -4.67, 11.03], [-2.83, -8.47, 11.86], [-2.83, -10.34, 11.86], [-2.83, -6.61, 11.86], [-7.08, 0.0, 12.68], [-9.92, -5.65, 12.68], [-8.5, -2.82, 13.5], [-8.5, -0.96, 13.5], [-8.5, -4.69, 13.5], [-9.92, -8.47, 14.32], [-9.92, -10.33, 14.32], [-9.92, -6.61, 14.32], [-8.5, 0.0, 15.14], [-2.83, -5.65, 15.14], [-1.42, -2.82, 15.95], [-1.42, -0.96, 15.95], [-1.42, -4.69, 15.95], [-2.83, -8.47, 16.77], [-2.83, -10.33, 16.77], [-2.83, -6.61, 16.77], [-7.08, 0.0, 17.59], [-9.92, -5.65, 17.59], [-8.5, -2.82, 18.41], [-8.5, -0.96, 18.41], [-8.5, -4.69, 18.41], [-9.92, -8.47, 19.23], [-9.92, -10.33, 19.23], [-9.92, -6.61, 19.23], [-8.5, 0.0, 20.04], [-2.83, -5.65, 20.04], [-1.41, -2.82, 20.86], [-1.42, -0.96, 20.86], [-1.42, -4.69, 20.86], [-2.83, -8.47, 21.69], [-2.83, -10.32, 21.69], [-2.83, -6.62, 21.69], [-9.92, -11.27, 22.5], [-9.92, -5.67, 22.5], [-8.49, -2.82, 23.28], [-8.5, -0.96, 23.28], [-8.5, -4.68, 23.26], [-9.92, -8.46, 24.13], [-9.92, -10.32, 24.21], [-9.92, -6.59, 24.22], [-8.5, -0.15, 24.95], [-2.83, -5.45, 24.93], [-1.42, -2.8, 25.84], [-1.42, -0.95, 25.76], [-1.42, -4.66, 25.73], [-2.78, -5.47, 43.57], [-9.12, -4.18, 41.9], [-2.74, -2.91, 39.93], [-2.99, -5.38, 38.0], [-9.31, -4.11, 36.3], [-2.79, -2.89, 33.7], [-2.99, -5.37, 32.17], [-9.41, -4.11, 29.87], [-2.94, -2.79, 28.28], [-5.14, -9.24, 43.57], [-2.98, -7.95, 41.9], [-5.1, -6.67, 39.93], [-5.35, -9.14, 38.0], [-3.17, -7.87, 36.3], [-5.15, -6.65, 33.7], [-5.35, -9.14, 32.18], [-3.24, -7.81, 29.74], [-5.36, -6.56, 28.23], [-4.66, -1.7, 43.57], [-2.51, -0.42, 41.9], [-7.46, -10.44, 39.93], [-4.88, -1.61, 38.0], [-2.7, -0.34, 36.3], [-7.51, -10.42, 33.7], [-4.88, -1.61, 32.17], [-2.73, -0.23, 29.67], [-7.7, -10.24, 28.2], [-7.03, -5.47, 43.57], [-4.87, -4.18, 41.9], [-6.99, -2.91, 39.93], [-7.24, -5.38, 38.0], [-5.06, -4.11, 36.3], [-7.04, -2.89, 33.7], [-7.24, -5.37, 32.17], [-5.12, -4.1, 29.81], [-7.24, -2.77, 28.41], [-9.39, -9.24, 43.57], [-7.23, -7.95, 41.9], [-9.35, -6.67, 39.93], [-9.6, -9.14, 38.0], [-7.43, -7.87, 36.3], [-9.4, -6.65, 33.7], [-9.61, -9.14, 32.18], [-7.48, -7.83, 29.81], [-9.54, -6.56, 28.26], [-0.41, -1.7, 43.57], [-6.76, -0.42, 41.9], [-3.21, -10.44, 39.93], [-0.63, -1.61, 38.0], [-6.95, -0.34, 36.3], [-3.26, -10.42, 33.7], [-0.64, -1.61, 32.18], [-6.99, -0.21, 29.78], [-3.38, -10.25, 28.18]], "largest_force_eV_per_A": 0.022}, "notes_on_the_results": {"warnings": ["Sb₂Te has few states at its Fermi level, which its faces, strain or doping can therefore move, and it's calculated without spin–orbit coupling."]}, "run_times": ["structure search with the learned potential PET-MAD and D3 (246 atoms): 778 s on 16 vCPUs (AMD EPYC).", "r²SCAN+rVV10 potentials and edges of a bulk crystal in our DFT code (8 atoms): 6 s on 16 vCPUs (Intel Xeon).", "HSE06 band edges of a bulk crystal in our DFT code (8 atoms): 10 s on 16 vCPUs (Intel Xeon).", "r²SCAN+rVV10 relaxation of a slab in our DFT code, 5 runs (54 to 246 atoms): 46 to 493 s each on 16 vCPUs (AMD EPYC, Intel Xeon).", "r²SCAN+rVV10 single point of a slab in our DFT code, 3 runs (192 to 246 atoms): 317 to 620 s each on 60 vCPUs (Intel Xeon).", "r²SCAN+rVV10 single point of a slab in our DFT code, 2 runs (54 atoms): 126 to 156 s each on 16 vCPUs (Intel Xeon)."]}